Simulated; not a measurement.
{"formula": "RaY2PdO5", "space_group": "P4/mbm", "property": "Bader charges", "method": {"name": "r²SCAN, with Bader's analysis of the density", "program": "our DFT code", "known_error": "In our tests on over 100 crystals, our DFT code's and VASP's mean charges of an element differed by 0.01 e in the median, and by about 0.3 e at most, in perchlorates, where our DFT code's match a calculation with all the electrons."}, "notes": ["Sites are numbered by element in the order of the structure's list, and are given only where an element's atoms differ by 0.05 e or more.", "A Bader charge is not an oxidation state: in a salt it's usually smaller, and in an alloy it also counts how the atoms share the space.", "Our own script averages the atoms' charges, and gives any maximum of the density on a bond between two like atoms of a non-metal or metalloid to those atoms.", "The values leave out spin–orbit coupling.", "The remaining notes are on the crystal's structure and ground state.", "Nearly all the compounds of Ra from which the hull is built are copies of like elements' compounds, so a missing competing phase is likelier than usual.", "In our tests on compounds of Rh, Ir, Pd, Pt or Au with oxygen or a halogen, the gap in r²SCAN was typically 30 to 50% narrower than HSE06's, which may itself be too wide."], "structure": {"cell": {"a": 6.57, "c": 5.903}, "sites": [["Ra", "2a", 0, 0, 0], ["Y", "4h", 0.1738, 0.6738, 0.5], ["Pd", "2d", 0, 0.5, 0], ["O", "2b", 0, 0, 0.5], ["O", "8k", 0.3613, 0.8613, 0.2613]], "relaxed_in": "r²SCAN", "starting_structure": "a guess, made by putting other elements into another crystal's structure, with its cell estimated from like compounds, by learned potentials and a fit to DFT's volumes"}, "values": {"mean_charges_e": {"Ra": 1.56, "Y": 2.2, "Pd": 0.73, "O": -1.34}, "charges_of_unlike_sites_e": {"O1": -1.47, "O2": -1.31}, "mean_basin_volumes_Å3": {"Ra": 24.4, "Y": 12.1, "Pd": 15.9, "O": 12.6}}, "ground_state": {"method": "r²SCAN", "program": "our DFT code", "energy_above_hull_meV_per_atom": 3, "magnetic_order": "none"}, "run_times": {"this_property": ["Our DFT code, r²SCAN single point with Bader charges (18 atoms, 144 k-points): 20 s on 4 vCPUs (Intel Xeon)."]}}